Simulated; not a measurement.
{"formula": "Fr2SeF6", "space_group": "P-3m1", "property": "orbital make-up of the electronic states", "method": {"name": "r²SCAN, with Löwdin's projections of the states", "program": "our DFT code", "known_error": "In our tests on 61 crystals, our DFT code and VASP agreed within 0.05 eV on a centre and 1 point on a share nine times in ten, but another choice of orbitals often changes a share by 10 to 60% of itself, and typically moves a centre by 0.1 eV, or by 0.3 for an early metal's d and 0.7 for a metal's p."}, "notes": ["Our DFT code projects the states on free atoms' orbitals, made orthogonal by Löwdin's method, and our own script averages over energy, so counts and shares are approximate.", "A shell's centre is the mean energy of the middle 80% of its filled states, over all its element's atoms, and its marks are the means around their 10% and 90% points. Its count includes its share of the bonds, so a formally empty shell has one too.", "What a shell has below the lowest energy that is counted, as in the 2s bands of N, O and F, is left out, so its count can be short.", "Energies are from the valence-band top, and states are counted down to −12 eV. A shell may have gaps between its marks, so its centre is a mean and needn't be a level. Weight in a distant band can pull a mark far out, and the centre too.", "The shares of the highest filled and the lowest empty state are means over any states that are degenerate with them. Those within 0.3 eV can differ, since a flatter band nearby can outweigh that state.", "The rest of the states lies in shells that aren't named, such as most elements' outer s, or in no orbital, as between the atoms. Most metals' empty p shells aren't projected on, so their neighbours' counts and shares take in part of that weight.", "These states are calculated without spin–orbit coupling, which would split Se 4p.", "The remaining notes are on the crystal's structure and ground state.", "Nearly all the compounds of Fr from which the hull is built are copies of like elements' compounds, so a missing competing phase is likelier than usual.", "The gap of a halide in r²SCAN is typically 25 to 35% too narrow, by our tests."], "values": {"filled_shells": {"Se 4p": {"electrons_per_atom": 1.7, "centre_eV": -6.22, "lower_mark_eV": -6.4, "upper_mark_eV": -5.5}, "F 2p": {"electrons_per_atom": 5.5, "centre_eV": -3.12, "lower_mark_eV": -5.8, "upper_mark_eV": -2.0}}, "shares_within_0.3_eV_of_the_valence_band_top_percent": {"F 2p": 74, "the rest": 26}, "shares_within_0.3_eV_of_the_conduction_band_bottom_percent": {"Se 4p": 59, "F 2p": 28, "the rest": 13}, "shares_of_the_highest_filled_state_percent": {"F 2p": 75, "the rest": 25}, "shares_of_the_lowest_empty_state_percent": {"Se 4p": 60, "F 2p": 26, "the rest": 14}}, "structure": {"cell": {"a": 6.404, "c": 5.127}, "sites": [["Fr", "2d", "1/3", "2/3", 0.2982], ["Se", "1a", 0, 0, 0], ["F", "6i", 0.1466, 0.8534, 0.7889]], "relaxed_in": "r²SCAN", "starting_structure": "a guess, made by putting other elements into another crystal's structure, with its cell estimated from like compounds, by learned potentials and a fit to DFT's volumes"}, "ground_state": {"method": "r²SCAN", "program": "our DFT code", "energy_above_hull_meV_per_atom": 0, "magnetic_order": "none"}, "run_times": {"this_property": ["Our DFT code, r²SCAN single point with density of states (9 atoms, 5×5×5 k-mesh, 1,100-point k-mesh for the density of states): 10 s on 16 vCPUs (Intel Xeon)."]}}